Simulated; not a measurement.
{"formula": "YPd6O8", "space_group": "Fm-3m", "property": "Bader charges", "method": {"name": "r²SCAN, with Bader's analysis of the density", "program": "our DFT code", "known_error": "In our tests on over 100 crystals, our DFT code's and VASP's mean charges of an element differed by 0.01 e in the median, and by about 0.3 e at most, in perchlorates, where our DFT code's match a calculation with all the electrons."}, "notes": ["A Bader charge is not an oxidation state: in a salt it's usually smaller, and in an alloy it also counts how the atoms share the space.", "Our own script averages the atoms' charges, and gives any maximum of the density on a bond between two like atoms of a non-metal or metalloid to those atoms.", "Electrons between the atoms, as in an electride, count as an atom's unless the density has a maximum there.", "The remaining notes are on the crystal's structure and ground state.", "Without a U, r²SCAN can turn an insulating oxide or halide with moments into a metal.", "r²SCAN can give a metal moments that are too large, or that the real one lacks, and can choose the wrong order."], "caution": "The crystal's structure or ground state is in some doubt; see the notes after the results.", "values": {"mean_charges_e": {"Y": 2.29, "Pd": 0.95, "O": -1.0}, "mean_basin_volumes_Å3": {"Y": 11.7, "Pd": 19.8, "O": 10.7}}, "structure": {"cell": {"a": 9.589}, "sites": [["Y", "4a", 0, 0, 0], ["Pd", "24d", 0, 0.25, 0.25], ["O", "32f", 0.1411, 0.1411, 0.1411]], "relaxed_in": "r²SCAN", "starting_structure": "a guess, made by putting other elements into another crystal's structure, and relaxing or resizing it with learned potentials"}, "ground_state": {"method": "r²SCAN", "program": "our DFT code", "energy_above_hull_meV_per_atom": 12, "magnetic_order": "ferromagnetic", "kind_of_order_is_decided_in_this_method": false}, "notes_on_the_results": {"notes": ["The remaining notes are on the crystal's structure and ground state.", "The magnetic order is undecided, since the lowest states are too close to rank with confidence.", "The ground state's Fermi level lies about 0.2 eV below a gap of about 1.3 eV, with 1 hole between them for every 15 atoms."]}, "run_times": {"this_property": ["Our DFT code, r²SCAN single point with Bader charges (15 atoms, 432 k-points, spin-polarised): 53 s on 4 vCPUs (AMD EPYC)."]}}